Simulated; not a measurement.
{"formula": "Ta4MoS8", "space_group": "P6_3/mmc", "property": "Bader charges", "method": {"name": "r²SCAN, with Bader's analysis of the density", "program": "our DFT code", "known_error": "In our tests on over 100 crystals, our DFT code's and VASP's mean charges of an element differed by 0.01 e in the median, and by about 0.3 e at most, in perchlorates, where our DFT code's match a calculation with all the electrons."}, "notes": ["Sites are numbered by element in the order of the structure's list, and are given only where an element's atoms differ by 0.05 e or more.", "A Bader charge is not an oxidation state: in a salt it's usually smaller, and in an alloy it also counts how the atoms share the space.", "Our own script averages the atoms' charges, and gives any maximum of the density on a bond between two like atoms of a non-metal or metalloid to those atoms.", "Electrons between the atoms, as in an electride, count as an atom's unless the density has a maximum there.", "The values leave out spin–orbit coupling.", "The remaining notes are on the crystal's structure and ground state.", "A non-collinear magnetic order, of which none was calculated, may be lower.", "r²SCAN can give a metal moments that are too large, or that the real one lacks, and can choose the wrong order."], "values": {"mean_charges_e": {"Ta": 1.66, "Mo": 1.38, "S": -1.0}, "charges_of_unlike_sites_e": {"S1": -0.94, "S2": -1.02}, "mean_basin_volumes_Å3": {"Ta": 13.2, "Mo": 14.0, "S": 21.3}}, "structure": {"cell": {"a": 6.651, "c": 12.376}, "sites": [["Ta", "2b", 0, 0, 0.25], ["Ta", "6h", 0.4936, 0.9872, 0.25], ["Mo", "2a", 0, 0, 0], ["S", "4f", "1/3", "2/3", 0.1205], ["S", "12k", 0.1677, 0.3354, 0.6243]], "relaxed_in": "r²SCAN", "starting_structure": "a guess, made by putting other elements into another crystal's structure, and relaxing or resizing it with learned potentials"}, "ground_state": {"method": "r²SCAN", "program": "our DFT code", "energy_above_hull_meV_per_atom": 0, "magnetic_order": "antiferromagnetic"}, "notes_on_the_results": {"notes": ["The remaining notes are on the crystal's structure and ground state.", "Spin–orbit coupling takes the ground state's density of states at the Fermi level from 0.13 to 0.10 per eV per atom."]}, "run_times": {"this_property": ["Our DFT code, r²SCAN single point with Bader charges (52 atoms, 128 k-points, spin-polarised): 3.4 min on 16 vCPUs (AMD EPYC)."]}}